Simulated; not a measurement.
{"material": "C2/m Ga₄GeO₈(20-1) on Fdd2 Sr₃As₄(010)", "family": "junctions of semiconductors and insulators", "design": {"substrate": "Sr3As4", "film": "Ga4GeO8", "fit": 1}, "method": "One abrupt interface between two stoichiometric slabs in vacuum, at 0 K, with the film strained to the substrate. Indices are on the axes of each space group's standard setting. Each crystal was relaxed beforehand in r²SCAN+rVV10 in VASP. The learned potential PET-MAD ranked its faces and endings, and with D3 chose the arrangement, and but for magnetic metals and some other magnets set the film's thinning and inner displacements and each slab's far face, which DFT holds as they are. r²SCAN+rVV10 in our DFT code (PAW, 480 eV, dipole correction) relaxed up to 6 Å on each side of the interface, and the same atoms of each slab alone, for up to three pairs of endings. The values are those of the pair with the highest work of separation less the cost of its two cuts, which is the potential's less what the bare slabs gain in DFT. Band edges are those of the unstrained bulk crystals in HSE06, plus any spin–orbit shift from r²SCAN in VASP, lined up by the atoms' potentials in each slab's middle, and followed to the interface along any field there.", "check_against_measurements": {"summary": "The valence offsets were compared with published measurements on 103 pairs, whatever face was measured, and the conduction offsets on 40, many of them derived from measured gaps. They were 0.91 and 0.93 eV off (root mean square). Half of the valence offsets were within 0.38 eV, but 19 missed by over 1 eV, and the worst by 3.9 eV. Sorted afterwards, those with a face that is said to be made neutral by a partly filled plane, or with a warning of a field, did no better than predicting no change, and those with a gap of over 6 eV were about 1.2 eV off. The work and the dipole are unchecked. About a fifth of the library was added after this comparison: most of its magnets, ordered alloys and semimetals, every crystal of over 24 atoms, and those with Pr, Nd or a noble gas.", "properties": {"valence offset": {"bar": "missed, with a mean error in a change of 0.92 eV, against a bar of 0.35 and 1.76 for predicting no change", "least_change_taken_as_resolved": "0.95 eV"}, "conduction offset": {"bar": "missed, with a mean error in a change of 0.70 eV, against a bar of 0.35 and 1.42 for predicting no change", "least_change_taken_as_resolved": "0.95 eV"}}}, "known_limit": "Our DFT code often warns that a k-mesh, which is shifted off Γ, lacks the crystal's symmetry. For 107 bulk crystals with that warning, the HSE06 gaps were within 0.1 eV of VASP's. Its effect on the slabs is untested.", "warnings": ["Nothing tests how far the two crystals would react in time, or whether this interface could be grown. Other faces, endings or oxygen contents can give very different values."], "caution": "Some of these results are doubtful; see the notes after them.", "substrate": {"formula": "Sr3As4", "space_group": "Fdd2", "lattice_lengths_A": [14.872, 17.891, 5.984], "face": "(010)", "cells_in_the_ending": 1, "outer_planes_before_relaxing": "SrAs, SrAs₂ at 1.5 Å, SrAs at 2.9 Å", "on_the_relaxed_bare_face": "each element's outermost atom lies at a depth of 0.0 Å for As and 0.1 Å for Sr", "hse06_gap_eV": 1.13, "r2scan_rvv10_gap_without_spin_orbit_coupling_eV": 0.83, "spin_orbit_coupling_included": true, "bare_ionisation_energy_eV": 3.79, "bare_electron_affinity_eV": 2.66}, "film": {"formula": "Ga4GeO8", "space_group": "C2/m", "lattice_lengths_A": [12.183, 3.007, 9.402], "face": "(20-1)", "cells_in_the_ending": 1, "outer_planes_before_relaxing": "O, Ga at 1.0 Å, GaO₂ at 2.2 Å, O at 2.6 Å", "on_the_relaxed_bare_face": "each element's outermost atom lies at a depth of 0.0 Å for O, 0.9 Å for Ga and 3.1 Å for Ge", "note": "The lattice lengths are the unstrained crystal's, and the bare levels the strained film's.", "hse06_gap_eV": 4.25, "r2scan_rvv10_gap_without_spin_orbit_coupling_eV": 3.02, "spin_orbit_coupling_included": true, "bare_ionisation_energy_eV": 10.14, "bare_electron_affinity_eV": 5.9}, "fit": "4 cells of Ga₄GeO₈(20-1) on 2 of Sr₃As₄(010), with [010] along [001], in 89.0 Å² and 226 atoms; the film is strained by −0.5% and −3.6% in the plane and +2.4% along its normal", "values": {"valence_offset_eV": -3.93, "conduction_offset_eV": -0.81, "work_of_separation_J_per_m2": 1.13, "shortest_distance_across_A": 2.47, "interface_dipole_eV": 2.42, "alignment": "staggered (type II), with the lower conduction edge in Ga₄GeO₈ and the higher valence edge in Sr₃As₄"}, "standard_errors": {"valence_offset_eV": 0.2, "conduction_offset_eV": 0.2, "interface_dipole_eV": 0.2}, "definitions": {"valence_offset_eV": "The film's valence edge less the substrate's.", "conduction_offset_eV": "The film's conduction edge less the substrate's.", "work_of_separation_J_per_m2": "The energy to part the interface into two relaxed slabs, with the film still strained.", "shortest_distance_across_A": "The shortest distance between an atom of the substrate and one of the film.", "interface_dipole_eV": "How far joining raises the film's levels against the substrate's, from where a common vacuum level puts them.", "standard_errors": "Rough allowances for tied endings, a field in a slab, charge in r²SCAN's bands or a semimetal's gap on the k-mesh. They aren't statistical, and leave out the method's own error."}, "search": ["the learned potential PET-MAD, with D3's dispersion, relaxed 32 placings, and has a work of separation of 1.24 J/m² for this one", "Sr₃As₄ ends, before relaxing and in one cell of its face, in SrAs, SrAs₂ at 1.5 Å, SrAs at 2.9 Å", "Ga₄GeO₈ ends, before relaxing and in one cell of its face, in O, Ga at 1.0 Å, GaO₂ at 2.2 Å, O at 2.6 Å"], "other_endings": [], "bonding": "shortest distance across 2.47 Å (Ga–As, the film's atom first); contacts within 1.17 times their covalent radii and 0.7 Å of both atoms' shortest: Ga–As 2.2 per nm² at 2.47–2.48 Å, O–Sr 9.0 per nm² at 2.49–2.99 Å, Ga–Sr 2.2 per nm² at 3.15–3.30 Å", "structure": {"cell_A": [[5.984, 0.0, 0.0], [0.0, 14.872, 0.0], [0.0, 0.0, 53.76]], "symbols": "Sr As As Sr As As Sr Sr As As Sr As As Sr Sr As As Sr As As Sr Sr As As Sr As As Sr Sr As As Sr As As Sr Sr As As Sr As As Sr Sr As As Sr As As Sr Sr As As Sr As As Sr Sr As As Sr As As Sr Sr As As Sr As As Sr O Ga O O Ga O Ge O Ga O O Ga O O Ga O O Ga O Ge O Ga O O Ga O O Ga O O Ga O Ge O Ga O O Ga O O Ga O O Ga O Ge O Ga O O Ga O O Ga O O Ga O Ge O Ga O O Ga O O Ga O O Ga O Ge O Ga O O Ga O O Ga O O Ga O Ge O Ga O O Ga O O Ga O O Ga O Ge O Ga O O Ga O O Ga O O Ga O Ge O Ga O O Ga O O Ga O O Ga O Ge O Ga O O Ga O O Ga O O Ga O Ge O Ga O O Ga O O Ga O O Ga O Ge O Ga O O Ga O", "substrate_atoms": 70, "positions_from_the_learned_potential_A": [[1.48, 3.94, 6.69], [4.45, 4.97, 6.59], [2.95, 1.29, 7.81], [0.0, 14.81, 8.16], [5.95, 6.24, 8.08], [1.41, 2.44, 9.42], [4.38, 3.7, 9.5], [2.82, 0.04, 11.01], [2.87, 6.13, 11.08], [4.5, 2.44, 12.44], [1.5, 3.72, 12.49], [4.5, 5.0, 12.53], [2.88, 1.28, 13.91], [2.84, 7.4, 13.97], [4.34, 3.69, 15.48], [1.39, 4.99, 15.53], [0.01, 1.28, 16.92], [3.0, 0.0, 16.96], [3.01, 6.16, 17.0], [4.38, 2.44, 18.39], [1.35, 3.75, 18.44], [5.83, 0.03, 19.95], [5.87, 6.16, 20.01], [1.51, 2.44, 21.39], [4.5, 3.72, 21.43], [1.51, 5.0, 21.47], [5.9, 1.29, 22.87], [5.81, 7.44, 22.88], [1.42, 3.65, 24.48], [4.33, 4.89, 24.51], [3.29, 1.3, 25.79], [0.26, 14.86, 25.91], [0.04, 6.12, 25.68], [1.87, 2.23, 27.61], [4.65, 3.82, 27.75], [4.48, 11.37, 6.69], [1.46, 12.41, 6.59], [5.94, 8.73, 7.81], [2.99, 7.37, 8.16], [2.96, 13.68, 8.08], [4.4, 9.88, 9.42], [1.38, 11.14, 9.5], [5.81, 7.48, 11.01], [5.86, 13.56, 11.08], [1.51, 9.88, 12.44], [4.5, 11.15, 12.49], [1.51, 12.43, 12.53], [5.87, 8.71, 13.91], [5.83, 14.84, 13.97], [1.35, 11.12, 15.48], [4.38, 12.43, 15.53], [3.01, 8.71, 16.92], [0.01, 7.44, 16.96], [0.01, 13.59, 17.0], [1.39, 9.88, 18.39], [4.34, 11.19, 18.44], [2.84, 7.47, 19.95], [2.88, 13.59, 20.01], [4.5, 9.88, 21.39], [1.5, 11.15, 21.43], [4.5, 12.43, 21.47], [2.87, 8.73, 22.86], [2.89, 0.06, 22.78], [4.44, 11.05, 24.49], [1.55, 12.33, 24.65], [5.96, 8.64, 25.92], [2.94, 7.3, 26.13], [3.37, 13.71, 25.49], [4.39, 9.79, 27.49], [1.46, 11.26, 27.78], [1.21, 3.42, 47.17], [5.7, 3.65, 46.29], [1.21, 12.56, 45.08], [5.7, 2.31, 44.84], [1.21, 1.04, 44.65], [5.7, 14.74, 44.81], [5.69, 13.07, 44.03], [1.21, 4.05, 43.11], [5.69, 2.94, 42.88], [1.21, 1.53, 42.75], [1.21, 13.62, 42.87], [1.21, 0.05, 41.6], [5.7, 3.08, 40.93], [5.7, 0.11, 40.56], [1.21, 3.16, 39.9], [5.7, 12.07, 38.81], [1.21, 1.72, 38.71], [5.7, 0.4, 38.63], [1.21, 14.16, 38.29], [1.21, 12.49, 37.64], [5.7, 3.38, 36.99], [1.21, 2.27, 36.65], [5.7, 0.94, 36.57], [5.7, 12.9, 36.47], [5.7, 14.38, 35.38], [1.21, 2.56, 34.72], [1.21, 14.46, 34.35], [5.69, 2.7, 33.73], [5.67, 4.03, 32.44], [5.64, 1.24, 32.51], [1.22, 14.75, 32.44], [5.67, 13.65, 32.08], [1.21, 4.54, 31.31], [1.17, 2.87, 30.61], [5.65, 1.7, 30.66], [1.15, 0.47, 30.41], [1.12, 12.44, 30.2], [1.13, 14.02, 29.19], [5.7, 13.8, 28.06], [2.71, 10.86, 47.17], [1.21, 11.09, 46.29], [2.7, 5.13, 45.08], [1.21, 9.75, 44.84], [2.7, 8.48, 44.65], [1.21, 7.31, 44.81], [1.21, 5.63, 44.03], [2.7, 11.49, 43.11], [1.21, 10.38, 42.88], [2.7, 8.97, 42.75], [2.7, 6.19, 42.87], [2.7, 7.49, 41.6], [1.21, 10.51, 40.93], [1.21, 7.54, 40.56], [2.7, 10.6, 39.9], [1.21, 4.64, 38.81], [2.7, 9.16, 38.71], [1.21, 7.84, 38.63], [2.7, 6.72, 38.29], [2.7, 5.05, 37.64], [1.21, 10.82, 36.99], [2.71, 9.7, 36.65], [1.21, 8.38, 36.57], [1.21, 5.47, 36.47], [1.21, 6.94, 35.38], [2.7, 10.0, 34.72], [2.7, 7.03, 34.35], [1.21, 10.14, 33.74], [1.22, 11.45, 32.46], [1.23, 8.66, 32.53], [2.77, 7.32, 32.46], [1.23, 6.22, 32.01], [2.69, 11.96, 31.31], [2.63, 10.39, 30.32], [1.22, 9.16, 30.7], [2.79, 7.97, 30.4], [2.71, 4.94, 30.18], [2.79, 6.52, 29.29], [1.41, 6.71, 28.15], [4.2, 3.42, 47.17], [2.71, 3.65, 46.29], [4.2, 12.56, 45.08], [2.71, 2.31, 44.84], [4.2, 1.04, 44.65], [2.7, 14.74, 44.81], [2.7, 13.07, 44.03], [4.2, 4.05, 43.11], [2.7, 2.94, 42.88], [4.2, 1.53, 42.75], [4.2, 13.62, 42.87], [4.2, 0.05, 41.6], [2.7, 3.08, 40.93], [2.7, 0.11, 40.56], [4.2, 3.16, 39.9], [2.7, 12.07, 38.81], [4.2, 1.72, 38.71], [2.7, 0.4, 38.63], [4.2, 14.16, 38.29], [4.2, 12.49, 37.64], [2.71, 3.38, 36.99], [4.2, 2.27, 36.65], [2.71, 0.94, 36.57], [2.7, 12.9, 36.47], [2.7, 14.38, 35.38], [4.2, 2.56, 34.72], [4.2, 14.46, 34.35], [2.71, 2.61, 33.67], [2.73, 4.02, 32.47], [2.71, 1.17, 32.5], [4.14, 14.72, 32.47], [2.68, 13.61, 32.02], [4.2, 4.52, 31.33], [4.23, 2.93, 30.36], [2.65, 1.8, 29.97], [4.17, 0.49, 30.12], [4.21, 12.43, 30.22], [4.15, 13.84, 29.0], [2.56, 13.55, 28.21], [5.7, 10.86, 47.17], [4.2, 11.09, 46.29], [5.69, 5.13, 45.08], [4.2, 9.75, 44.84], [5.7, 8.48, 44.65], [4.2, 7.31, 44.81], [4.2, 5.63, 44.03], [5.69, 11.49, 43.11], [4.2, 10.38, 42.88], [5.7, 8.97, 42.75], [5.69, 6.19, 42.87], [5.7, 7.49, 41.6], [4.2, 10.51, 40.93], [4.2, 7.54, 40.56], [5.7, 10.6, 39.9], [4.2, 4.64, 38.81], [5.7, 9.16, 38.71], [4.2, 7.84, 38.63], [5.7, 6.72, 38.29], [5.7, 5.05, 37.64], [4.2, 10.82, 36.99], [5.7, 9.7, 36.65], [4.2, 8.38, 36.57], [4.2, 5.47, 36.47], [4.2, 6.94, 35.38], [5.7, 10.0, 34.72], [5.7, 7.03, 34.35], [4.2, 10.04, 33.68], [4.15, 11.44, 32.47], [4.23, 8.6, 32.56], [5.68, 7.3, 32.44], [4.22, 6.18, 32.0], [5.65, 11.99, 31.36], [5.72, 10.33, 30.59], [4.25, 9.29, 29.93], [5.75, 7.93, 30.29], [5.74, 5.02, 30.1], [5.83, 6.58, 29.03], [4.22, 6.29, 28.18]], "relaxed_positions_A": [[1.48, 3.94, 6.69], [4.45, 4.97, 6.59], [2.95, 1.29, 7.81], [0.0, 14.81, 8.16], [5.95, 6.24, 8.08], [1.41, 2.44, 9.42], [4.38, 3.7, 9.5], [2.82, 0.04, 11.01], [2.87, 6.13, 11.08], [4.5, 2.44, 12.44], [1.5, 3.72, 12.49], [4.5, 5.0, 12.53], [2.88, 1.28, 13.91], [2.84, 7.4, 13.97], [4.34, 3.69, 15.48], [1.39, 4.99, 15.53], [0.01, 1.28, 16.92], [3.0, 0.0, 16.96], [3.01, 6.16, 17.0], [4.38, 2.44, 18.39], [1.35, 3.75, 18.44], [5.83, 0.03, 19.95], [5.87, 6.16, 20.01], [1.51, 2.44, 21.39], [4.5, 3.72, 21.43], [1.51, 5.0, 21.47], [5.89, 1.29, 22.87], [5.83, 7.42, 22.89], [1.43, 3.68, 24.41], [4.36, 4.86, 24.54], [3.23, 1.29, 25.78], [0.22, 14.86, 25.87], [0.05, 6.14, 25.74], [1.82, 2.25, 27.61], [4.65, 3.84, 27.65], [4.48, 11.37, 6.69], [1.46, 12.41, 6.59], [5.94, 8.73, 7.81], [2.99, 7.37, 8.16], [2.96, 13.68, 8.08], [4.4, 9.88, 9.42], [1.38, 11.14, 9.5], [5.81, 7.48, 11.01], [5.86, 13.56, 11.08], [1.51, 9.88, 12.44], [4.5, 11.15, 12.49], [1.51, 12.43, 12.53], [5.87, 8.71, 13.91], [5.83, 14.84, 13.97], [1.35, 11.12, 15.48], [4.38, 12.43, 15.53], [3.01, 8.71, 16.92], [0.01, 7.44, 16.96], [0.01, 13.59, 17.0], [1.39, 9.88, 18.39], [4.34, 11.19, 18.44], [2.84, 7.47, 19.95], [2.88, 13.59, 20.01], [4.5, 9.88, 21.39], [1.5, 11.15, 21.43], [4.5, 12.43, 21.47], [2.88, 8.7, 22.87], [2.88, 0.02, 22.8], [4.43, 11.06, 24.43], [1.52, 12.37, 24.57], [5.97, 8.68, 25.94], [2.97, 7.33, 26.09], [3.35, 13.69, 25.55], [4.37, 9.82, 27.5], [1.49, 11.33, 27.61], [1.21, 3.45, 47.19], [5.7, 3.68, 46.31], [1.21, 12.59, 45.1], [5.7, 2.34, 44.86], [1.21, 1.06, 44.67], [5.69, 14.77, 44.83], [5.69, 13.09, 44.05], [1.2, 4.08, 43.13], [5.69, 2.97, 42.9], [1.21, 1.56, 42.77], [1.21, 13.65, 42.89], [1.21, 0.08, 41.62], [5.69, 3.1, 40.95], [5.7, 0.13, 40.58], [1.21, 3.19, 39.92], [5.69, 12.1, 38.83], [1.21, 1.75, 38.73], [5.7, 0.42, 38.65], [1.21, 14.18, 38.31], [1.21, 12.51, 37.66], [5.7, 3.41, 37.01], [1.21, 2.29, 36.67], [5.7, 0.96, 36.59], [5.69, 12.93, 36.49], [5.7, 14.4, 35.4], [1.21, 2.58, 34.74], [1.21, 14.49, 34.37], [5.69, 2.69, 33.72], [5.68, 4.04, 32.48], [5.63, 1.25, 32.52], [1.22, 14.76, 32.43], [5.66, 13.65, 32.15], [1.22, 4.55, 31.34], [1.19, 2.87, 30.67], [5.66, 1.72, 30.65], [1.15, 0.47, 30.46], [1.11, 12.44, 30.25], [1.12, 14.01, 29.23], [5.71, 13.82, 28.08], [2.7, 10.88, 47.19], [1.21, 11.11, 46.31], [2.7, 5.15, 45.1], [1.21, 9.77, 44.86], [2.7, 8.5, 44.67], [1.21, 7.33, 44.83], [1.21, 5.66, 44.05], [2.7, 11.51, 43.13], [1.2, 10.4, 42.9], [2.7, 8.99, 42.77], [2.7, 6.21, 42.89], [2.7, 7.51, 41.62], [1.21, 10.54, 40.95], [1.21, 7.57, 40.58], [2.7, 10.62, 39.92], [1.21, 4.66, 38.83], [2.7, 9.18, 38.73], [1.21, 7.86, 38.65], [2.7, 6.75, 38.31], [2.7, 5.08, 37.66], [1.21, 10.84, 37.01], [2.71, 9.73, 36.67], [1.21, 8.4, 36.59], [1.21, 5.49, 36.49], [1.21, 6.96, 35.4], [2.7, 10.02, 34.74], [2.7, 7.05, 34.37], [1.21, 10.14, 33.74], [1.21, 11.48, 32.51], [1.24, 8.67, 32.56], [2.77, 7.32, 32.44], [1.24, 6.21, 32.09], [2.68, 11.97, 31.33], [2.64, 10.39, 30.39], [1.22, 9.16, 30.71], [2.79, 7.96, 30.45], [2.71, 4.96, 30.23], [2.79, 6.53, 29.29], [1.42, 6.75, 28.18], [4.2, 3.45, 47.19], [2.7, 3.68, 46.31], [4.2, 12.59, 45.1], [2.7, 2.34, 44.86], [4.2, 1.06, 44.67], [2.7, 14.77, 44.83], [2.7, 13.09, 44.05], [4.2, 4.08, 43.13], [2.7, 2.97, 42.9], [4.2, 1.56, 42.77], [4.2, 13.65, 42.89], [4.2, 0.08, 41.62], [2.7, 3.1, 40.95], [2.7, 0.13, 40.58], [4.2, 3.19, 39.92], [2.7, 12.1, 38.83], [4.2, 1.75, 38.73], [2.7, 0.42, 38.65], [4.2, 14.18, 38.31], [4.2, 12.51, 37.66], [2.71, 3.41, 37.01], [4.2, 2.29, 36.67], [2.71, 0.96, 36.59], [2.7, 12.93, 36.49], [2.7, 14.4, 35.4], [4.2, 2.58, 34.74], [4.2, 14.49, 34.37], [2.71, 2.62, 33.68], [2.75, 4.03, 32.5], [2.71, 1.16, 32.57], [4.14, 14.74, 32.45], [2.68, 13.61, 32.07], [4.21, 4.53, 31.34], [4.24, 2.94, 30.38], [2.65, 1.83, 29.91], [4.17, 0.48, 30.18], [4.21, 12.44, 30.26], [4.16, 13.84, 29.02], [2.56, 13.54, 28.28], [5.7, 10.88, 47.19], [4.2, 11.11, 46.31], [5.69, 5.15, 45.1], [4.2, 9.77, 44.86], [5.69, 8.5, 44.67], [4.2, 7.33, 44.83], [4.2, 5.66, 44.05], [5.69, 11.51, 43.13], [4.2, 10.4, 42.9], [5.69, 8.99, 42.77], [5.69, 6.21, 42.89], [5.7, 7.51, 41.62], [4.2, 10.54, 40.95], [4.2, 7.57, 40.58], [5.69, 10.62, 39.92], [4.2, 4.66, 38.83], [5.7, 9.18, 38.73], [4.2, 7.86, 38.65], [5.7, 6.75, 38.31], [5.69, 5.08, 37.66], [4.2, 10.84, 37.01], [5.7, 9.73, 36.67], [4.2, 8.4, 36.59], [4.2, 5.49, 36.49], [4.2, 6.96, 35.4], [5.69, 10.02, 34.74], [5.7, 7.05, 34.37], [4.2, 10.06, 33.69], [4.14, 11.47, 32.52], [4.23, 8.59, 32.61], [5.68, 7.31, 32.42], [4.23, 6.17, 32.06], [5.65, 11.99, 31.39], [5.7, 10.31, 30.68], [4.26, 9.31, 29.9], [5.76, 7.92, 30.33], [5.76, 5.03, 30.15], [5.83, 6.58, 29.03], [4.22, 6.29, 28.21]], "largest_force_eV_per_A": 0.049}, "notes_on_the_results": {"warnings": ["In r²SCAN's narrower gaps the two crystals' bands overlap, so charge that passes between them may make the offsets too small."]}, "run_times": ["structure search with the learned potential PET-MAD and D3 (226 atoms): 505 s on 16 vCPUs (Intel Xeon).", "r²SCAN+rVV10 potentials and edges of a bulk crystal in our DFT code, 2 runs (13 to 14 atoms): 10 to 22 s each on 16 vCPUs (AMD EPYC, Intel Xeon).", "HSE06 band edges of a bulk crystal in our DFT code, 2 runs (13 to 14 atoms): 13 to 25 s each on 16 vCPUs (AMD EPYC, Intel Xeon).", "r²SCAN+rVV10 relaxation of a slab in our DFT code, 3 runs (70 to 226 atoms): 110 to 1,439 s each on 16 vCPUs (AMD EPYC, Intel Xeon).", "r²SCAN+rVV10 single point of a slab in our DFT code, 3 runs (70 to 226 atoms): 73 to 603 s each on 16 vCPUs (AMD EPYC, Intel Xeon)."]}